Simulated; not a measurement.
{"formula": "Cs2LiScSb2", "space_group": "Ibam", "property": "Bader charges", "method": {"name": "r²SCAN+rVV10, with Bader's analysis of the density", "program": "our DFT code", "known_error": "In our tests on over 100 crystals, our DFT code's and VASP's mean charges of an element differed by 0.01 e in the median, and by about 0.3 e at most, in perchlorates, where our DFT code's match a calculation with all the electrons."}, "notes": ["A Bader charge is not an oxidation state: in a salt it's usually smaller, and in an alloy it also counts how the atoms share the space.", "Our own script averages the atoms' charges, and gives any maximum of the density on a bond between two like atoms of a non-metal or metalloid to those atoms.", "The values leave out spin–orbit coupling.", "The remaining notes are on the crystal's structure and ground state.", "Without spin–orbit coupling, a narrow gap in r²SCAN+rVV10 of a compound of Sb, Te, Hg or Tl can be too wide as well as too narrow."], "structure": {"cell": {"a": 7.145, "b": 17.103, "c": 7.164}, "sites": [["Cs", "8j", 0.2228, 0.1791, 0], ["Li", "4a", 0, 0, 0.25], ["Sc", "4b", 0.5, 0, 0.25], ["Sb", "8j", 0.2362, 0.414, 0]], "relaxed_in": "r²SCAN+rVV10", "starting_structure": "a guess, made by putting other elements into another crystal's structure, and relaxing or resizing it with learned potentials"}, "values": {"mean_charges_e": {"Cs": 0.69, "Li": 0.87, "Sc": 1.55, "Sb": -1.9}, "mean_basin_volumes_Å3": {"Cs": 41.8, "Li": 4.5, "Sc": 13.8, "Sb": 58.3}}, "ground_state": {"method": "r²SCAN+rVV10", "program": "our DFT code", "energy_above_hull_meV_per_atom": 0, "magnetic_order": "none"}, "run_times": {"this_property": ["Our DFT code, r²SCAN+rVV10 single point with Bader charges (12 atoms, 120 k-points): 31 s on 4 vCPUs (AMD EPYC)."]}}